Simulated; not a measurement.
{"series": "Solutes and the host's own atoms diffusing along the Σ11 (113)[1-10] symmetric tilt boundary of Cu (fcc)", "what_changes": "the moving element", "about": "These values are gathered from the members' own records, and the series may have further members that aren't given here. A pair of members is compared in the methods that have both. The methods disagree on it if two put it in opposite orders, each by more than any stated margin, and it's otherwise too close to tell if one is within that margin. Signs are counted likewise. A percentage is null where the mean size is within the margin. Agreement between methods doesn't show that they're right.", "quantities": [{"quantity": "activation energy in the easiest direction, in eV", "methods_and_checks": [{"for": ["H", "Li", "Be", "B", "C", "N", "O", "F", "Na", "Mg", "Al", "Si", "P", "S", "Cl", "Ar", "Ca", "Sc", "Ti", "V", "Ni", "Cu's own atoms", "Zn", "Ga", "Ge", "As", "Se", "Br", "Y", "Zr", "Nb", "Mo", "Ru", "Rh", "Pd", "Ag", "In", "Sb", "Te", "La", "Hf", "Ta", "W", "Re", "Ir", "Pt", "Au", "Pb", "Bi"], "about": "r²SCAN forms and saddles in the DFT code, from a learned potential's search, with the other methods as single points on those structures, scaled to their own lattices. They're at 0 K, with one defect in a small periodic cell. Each activation energy counts from the lowest state in its own cell, so a boundary that binds the mover can have a higher one than the crystal and still carry more. H, B, C, N and O were made to travel only as interstitials. This sort missed its lab check, of activation energies in metals. Differences between guests in one metal were off by 0.41 eV, or 148% of their measured size. Differences between metals' self-diffusion were off by 0.50 eV, or 54% of their measured size. Most guests' measurements are of the triple product, which includes segregation, and were compared with the route's top over the guest in the perfect crystal. The median of three of our higher-energy boundaries stood for a polycrystal. Each was taken in its easiest direction, though a real polycrystal needs the harder ones too."}, {"for": ["Cr", "Mn", "Fe", "Co"], "about": "r²SCAN forms and saddles in the DFT code, from a learned potential's search, with the other methods as single points on those structures, scaled to their own lattices. They're at 0 K, with one defect in a small periodic cell. Each activation energy counts from the lowest state in its own cell, so a boundary that binds the mover can have a higher one than the crystal and still carry more. H, B, C, N and O were made to travel only as interstitials. This sort missed its lab check, of activation energies in metals. Differences between guests in one metal were off by 0.41 eV, or 148% of their measured size. Differences between metals' self-diffusion were off by 0.50 eV, or 54% of their measured size. Most guests' measurements are of the triple product, which includes segregation, and were compared with the route's top over the guest in the perfect crystal. The median of three of our higher-energy boundaries stood for a polycrystal. Each was taken in its easiest direction, though a real polycrystal needs the harder ones too."}], "members": [{"member": "H", "r²SCAN": 0.29, "PBEsol": 0.34, "RPBE": 0.25}, {"member": "Li", "r²SCAN": 1.3, "PBEsol": 1.37, "RPBE": 1.09}, {"member": "Be", "r²SCAN": 1.4, "PBEsol": 1.5, "RPBE": 1.22}, {"member": "B", "r²SCAN": 1.7, "PBEsol": 1.75, "RPBE": 1.48}, {"member": "C", "r²SCAN": 1.34, "PBEsol": 1.43, "RPBE": 1.11}, {"member": "N", "r²SCAN": 0.99, "PBEsol": 1.01, "RPBE": 0.83}, {"member": "O", "r²SCAN": 0.74, "PBEsol": 0.76, "RPBE": 0.59}, {"member": "F", "r²SCAN": 0.84, "PBEsol": 0.9, "RPBE": 0.79}, {"member": "Na", "r²SCAN": 1.41, "PBEsol": 1.41, "RPBE": 1.25}, {"member": "Mg", "r²SCAN": 1.38, "PBEsol": 1.45, "RPBE": 1.17}, {"member": "Al", "r²SCAN": 1.33, "PBEsol": 1.41, "RPBE": 1.12}, {"member": "Si", "r²SCAN": 1.31, "PBEsol": 1.4, "RPBE": 1.15}, {"member": "P", "r²SCAN": 1.33, "PBEsol": 1.43, "RPBE": 1.16}, {"member": "S", "r²SCAN": 1.27, "PBEsol": 1.37, "RPBE": 1.09}, {"member": "Cl", "r²SCAN": 1.17, "PBEsol": 1.26, "RPBE": 0.99}, {"member": "Ar", "r²SCAN": 1.83, "PBEsol": 1.84, "RPBE": 1.66}, {"member": "Ca", "r²SCAN": 2.03, "PBEsol": 2.06, "RPBE": 1.79}, {"member": "Sc", "r²SCAN": 1.4, "PBEsol": 1.48, "RPBE": 1.21}, {"member": "Ti", "r²SCAN": 1.39, "PBEsol": 1.46, "RPBE": 1.19}, {"member": "V", "r²SCAN": 1.39, "PBEsol": 1.46, "RPBE": 1.19}, {"member": "Cr", "r²SCAN": 1.4, "PBEsol": 1.47, "RPBE": 1.19}, {"member": "Mn", "r²SCAN": 1.38, "PBEsol": 1.44, "RPBE": 1.16}, {"member": "Fe", "r²SCAN": 1.32, "PBEsol": 1.43, "RPBE": 1.15}, {"member": "Co", "r²SCAN": 1.36, "PBEsol": 1.64, "RPBE": 1.27}, {"member": "Ni", "r²SCAN": 1.52, "PBEsol": 1.61, "RPBE": 1.32}, {"member": "Cu's own atoms", "r²SCAN": 1.27, "PBEsol": 1.37, "RPBE": 1.08}, {"member": "Zn", "r²SCAN": 1.28, "PBEsol": 1.37, "RPBE": 1.09}, {"member": "Ga", "r²SCAN": 1.27, "PBEsol": 1.36, "RPBE": 1.08}, {"member": "Ge", "r²SCAN": 1.24, "PBEsol": 1.33, "RPBE": 1.06}, {"member": "As", "r²SCAN": 1.22, "PBEsol": 1.32, "RPBE": 1.05}, {"member": "Se", "r²SCAN": 1.19, "PBEsol": 1.29, "RPBE": 1.02}, {"member": "Br", "r²SCAN": 1.17, "PBEsol": 1.25, "RPBE": 1.02}, {"member": "Y", "note": "For Y in place of Cu, with one Cu vacancy, at the boundary: in this narrow cell it can travel through its periodic image, by a closed row of displaced atoms or by leaving a part of itself behind, which is no lone defect's route. Such forms, and the hops whose proposed paths do so, were set aside. ", "r²SCAN": 1.99, "PBEsol": 2.03, "RPBE": 1.69}, {"member": "Zr", "r²SCAN": 1.46, "PBEsol": 1.49, "RPBE": 1.21}, {"member": "Nb", "r²SCAN": 1.4, "PBEsol": 1.49, "RPBE": 1.21}, {"member": "Mo", "r²SCAN": 1.45, "PBEsol": 1.64, "RPBE": 1.38}, {"member": "Ru", "r²SCAN": 1.59, "PBEsol": 1.76, "RPBE": 1.49}, {"member": "Rh", "r²SCAN": 1.57, "PBEsol": 1.67, "RPBE": 1.38}, {"member": "Pd", "r²SCAN": 1.38, "PBEsol": 1.49, "RPBE": 1.2}, {"member": "Ag", "r²SCAN": 1.35, "PBEsol": 1.43, "RPBE": 1.14}, {"member": "In", "r²SCAN": 1.35, "PBEsol": 1.43, "RPBE": 1.15}, {"member": "Sb", "r²SCAN": 1.3, "PBEsol": 1.39, "RPBE": 1.1}, {"member": "Te", "r²SCAN": 1.26, "PBEsol": 1.35, "RPBE": 1.07}, {"member": "La", "r²SCAN": 2.22, "PBEsol": 2.26, "RPBE": 1.93}, {"member": "Hf", "r²SCAN": 1.44, "PBEsol": 1.52, "RPBE": 1.24}, {"member": "Ta", "r²SCAN": 1.44, "PBEsol": 1.52, "RPBE": 1.33}, {"member": "W", "r²SCAN": 1.68, "PBEsol": 1.76, "RPBE": 1.55}, {"member": "Re", "r²SCAN": 1.74, "PBEsol": 1.9, "RPBE": 1.63}, {"member": "Ir", "r²SCAN": 1.72, "PBEsol": 1.81, "RPBE": 1.53}, {"member": "Pt", "r²SCAN": 1.5, "PBEsol": 1.61, "RPBE": 1.31}, {"member": "Au", "r²SCAN": 1.33, "PBEsol": 1.43, "RPBE": 1.14}, {"member": "Pb", "r²SCAN": 1.29, "PBEsol": 1.38, "RPBE": 1.09}, {"member": "Bi", "note": "For Bi in place of Cu, with one Cu vacancy, at the boundary: in this narrow cell it can travel through its periodic image, by a closed row of displaced atoms or by leaving a part of itself behind, which is no lone defect's route. Such forms, and the hops whose proposed paths do so, were set aside. ", "r²SCAN": 1.26, "PBEsol": 1.35, "RPBE": 1.09}], "agreement": {"margin": 0.05, "PBEsol against r²SCAN": {"on_each_member's_sign": {"agree": 53, "disagree": 0}, "on_each_pair's_order": {"agree": 1058, "disagree": 4, "too_close_to_tell": 316}, "mean_difference": 0.0849, "mean_absolute_difference_as_percent_of_the_mean_size": 6.1, "mean_absolute_difference_in_changes_between_members_as_percent_of_their_mean_size": 14.5}, "RPBE against r²SCAN": {"on_each_member's_sign": {"agree": 53, "disagree": 0}, "on_each_pair's_order": {"agree": 1055, "disagree": 2, "too_close_to_tell": 321}, "mean_difference": -0.179, "mean_absolute_difference_as_percent_of_the_mean_size": 13.0, "mean_absolute_difference_in_changes_between_members_as_percent_of_their_mean_size": 17.5}}}, {"quantity": "segregation energy of the lowest state, in eV (negative where it's bound)", "methods_and_checks": [{"for": ["H", "Li", "Be", "B", "C", "N", "O", "F", "Na", "Mg", "Al", "Si", "P", "S", "Cl", "Ar", "Ca", "Sc", "Ti", "V", "Ni", "Zn", "Ga", "Ge", "As", "Se", "Br", "Y", "Zr", "Nb", "Mo", "Ru", "Rh", "Pd", "Ag", "In", "Sb", "Te", "La", "Hf", "Ta", "W", "Re", "Ir", "Pt", "Au", "Pb", "Bi"], "about": "r²SCAN forms and saddles in the DFT code, from a learned potential's search, with the other methods as single points on those structures, scaled to their own lattices. They're at 0 K, with one defect in a small periodic cell. Each activation energy counts from the lowest state in its own cell, so a boundary that binds the mover can have a higher one than the crystal and still carry more. H, B, C, N and O were made to travel only as interstitials. This sort missed its lab check, of activation energies in metals. Differences between guests in one metal were off by 0.41 eV, or 148% of their measured size. Differences between metals' self-diffusion were off by 0.50 eV, or 54% of their measured size. Most guests' measurements are of the triple product, which includes segregation, and were compared with the route's top over the guest in the perfect crystal. The median of three of our higher-energy boundaries stood for a polycrystal. Each was taken in its easiest direction, though a real polycrystal needs the harder ones too."}, {"for": ["Cr", "Mn", "Fe", "Co"], "about": "r²SCAN forms and saddles in the DFT code, from a learned potential's search, with the other methods as single points on those structures, scaled to their own lattices. They're at 0 K, with one defect in a small periodic cell. Each activation energy counts from the lowest state in its own cell, so a boundary that binds the mover can have a higher one than the crystal and still carry more. H, B, C, N and O were made to travel only as interstitials. This sort missed its lab check, of activation energies in metals. Differences between guests in one metal were off by 0.41 eV, or 148% of their measured size. Differences between metals' self-diffusion were off by 0.50 eV, or 54% of their measured size. Most guests' measurements are of the triple product, which includes segregation, and were compared with the route's top over the guest in the perfect crystal. The median of three of our higher-energy boundaries stood for a polycrystal. Each was taken in its easiest direction, though a real polycrystal needs the harder ones too."}], "members": [{"member": "H", "r²SCAN": -0.11, "PBEsol": -0.1, "RPBE": -0.08}, {"member": "Li", "r²SCAN": -0.07, "PBEsol": -0.07, "RPBE": -0.06}, {"member": "Be", "r²SCAN": -0.01, "PBEsol": -0.03, "RPBE": -0.01}, {"member": "B", "r²SCAN": -1.19, "PBEsol": -1.23, "RPBE": -0.96}, {"member": "C", "r²SCAN": -0.75, "PBEsol": -0.79, "RPBE": -0.54}, {"member": "N", "r²SCAN": -0.6, "PBEsol": -0.62, "RPBE": -0.43}, {"member": "O", "r²SCAN": -0.69, "PBEsol": -0.73, "RPBE": -0.57}, {"member": "F", "r²SCAN": -0.47, "PBEsol": -0.42, "RPBE": -0.39}, {"member": "Na", "r²SCAN": -0.43, "PBEsol": -0.36, "RPBE": -0.45}, {"member": "Mg", "r²SCAN": -0.24, "PBEsol": -0.26, "RPBE": -0.2}, {"member": "Al", "r²SCAN": -0.09, "PBEsol": -0.11, "RPBE": -0.06}, {"member": "Si", "r²SCAN": -0.07, "PBEsol": -0.09, "RPBE": -0.06}, {"member": "P", "r²SCAN": -0.24, "PBEsol": -0.23, "RPBE": -0.2}, {"member": "S", "r²SCAN": -0.37, "PBEsol": -0.34, "RPBE": -0.3}, {"member": "Cl", "r²SCAN": -0.5, "PBEsol": -0.46, "RPBE": -0.42}, {"member": "Ar", "r²SCAN": -1.22, "PBEsol": -1.05, "RPBE": -1.13}, {"member": "Ca", "r²SCAN": -1.32, "PBEsol": -1.21, "RPBE": -1.18}, {"member": "Sc", "r²SCAN": -0.35, "PBEsol": -0.36, "RPBE": -0.3}, {"member": "Ti", "r²SCAN": -0.17, "PBEsol": -0.18, "RPBE": -0.13}, {"member": "V", "r²SCAN": -0.1, "PBEsol": -0.08, "RPBE": -0.06}, {"member": "Cr", "r²SCAN": -0.12, "PBEsol": -0.06, "RPBE": -0.07}, {"member": "Mn", "r²SCAN": -0.12, "PBEsol": -0.07, "RPBE": -0.07}, {"member": "Fe", "r²SCAN": -0.03, "PBEsol": -0.02, "RPBE": -0.01}, {"member": "Co", "r²SCAN": 0.0, "PBEsol": 0.02, "RPBE": 0.0}, {"member": "Ni", "r²SCAN": 0.02, "PBEsol": 0.02, "RPBE": 0.02}, {"member": "Zn", "r²SCAN": -0.08, "PBEsol": -0.08, "RPBE": -0.07}, {"member": "Ga", "r²SCAN": -0.11, "PBEsol": -0.12, "RPBE": -0.08}, {"member": "Ge", "r²SCAN": -0.14, "PBEsol": -0.15, "RPBE": -0.11}, {"member": "As", "r²SCAN": -0.24, "PBEsol": -0.24, "RPBE": -0.19}, {"member": "Se", "r²SCAN": -0.35, "PBEsol": -0.33, "RPBE": -0.27}, {"member": "Br", "r²SCAN": -0.51, "PBEsol": -0.46, "RPBE": -0.44}, {"member": "Y", "note": "For Y in place of Cu, with one Cu vacancy, at the boundary: in this narrow cell it can travel through its periodic image, by a closed row of displaced atoms or by leaving a part of itself behind, which is no lone defect's route. Such forms, and the hops whose proposed paths do so, were set aside. ", "r²SCAN": -1.41, "PBEsol": -1.31, "RPBE": -1.17}, {"member": "Zr", "r²SCAN": -0.5, "PBEsol": -0.45, "RPBE": -0.36}, {"member": "Nb", "r²SCAN": -0.31, "PBEsol": -0.31, "RPBE": -0.23}, {"member": "Mo", "r²SCAN": -0.19, "PBEsol": -0.19, "RPBE": -0.12}, {"member": "Ru", "r²SCAN": 0.0, "PBEsol": 0.0, "RPBE": 0.04}, {"member": "Rh", "r²SCAN": -0.03, "PBEsol": -0.02, "RPBE": 0.0}, {"member": "Pd", "r²SCAN": -0.13, "PBEsol": -0.12, "RPBE": -0.09}, {"member": "Ag", "r²SCAN": -0.25, "PBEsol": -0.24, "RPBE": -0.21}, {"member": "In", "r²SCAN": -0.38, "PBEsol": -0.39, "RPBE": -0.31}, {"member": "Sb", "r²SCAN": -0.44, "PBEsol": -0.44, "RPBE": -0.34}, {"member": "Te", "r²SCAN": -0.5, "PBEsol": -0.49, "RPBE": -0.39}, {"member": "La", "r²SCAN": -1.94, "PBEsol": -1.96, "RPBE": -1.71}, {"member": "Hf", "r²SCAN": -0.39, "PBEsol": -0.4, "RPBE": -0.32}, {"member": "Ta", "r²SCAN": -0.28, "PBEsol": -0.29, "RPBE": -0.21}, {"member": "W", "r²SCAN": -0.19, "PBEsol": -0.2, "RPBE": -0.12}, {"member": "Re", "r²SCAN": -0.09, "PBEsol": -0.1, "RPBE": -0.04}, {"member": "Ir", "r²SCAN": -0.04, "PBEsol": -0.04, "RPBE": 0.01}, {"member": "Pt", "r²SCAN": -0.14, "PBEsol": -0.13, "RPBE": -0.09}, {"member": "Au", "r²SCAN": -0.26, "PBEsol": -0.25, "RPBE": -0.2}, {"member": "Pb", "r²SCAN": -0.52, "PBEsol": -0.53, "RPBE": -0.43}, {"member": "Bi", "note": "For Bi in place of Cu, with one Cu vacancy, at the boundary: in this narrow cell it can travel through its periodic image, by a closed row of displaced atoms or by leaving a part of itself behind, which is no lone defect's route. Such forms, and the hops whose proposed paths do so, were set aside. ", "r²SCAN": -0.59, "PBEsol": -0.6, "RPBE": -0.5}], "agreement": {"margin": 0.05, "PBEsol against r²SCAN": {"on_each_member's_sign": {"agree": 45, "disagree": 0, "too_close_to_tell": 7}, "on_each_pair's_order": {"agree": 1118, "disagree": 0, "too_close_to_tell": 208}, "mean_difference": 0.0112, "mean_absolute_difference_as_percent_of_the_mean_size": 6.6, "mean_absolute_difference_in_changes_between_members_as_percent_of_their_mean_size": 9.6}, "RPBE against r²SCAN": {"on_each_member's_sign": {"agree": 44, "disagree": 0, "too_close_to_tell": 8}, "on_each_pair's_order": {"agree": 1094, "disagree": 2, "too_close_to_tell": 230}, "mean_difference": 0.07, "mean_absolute_difference_as_percent_of_the_mean_size": 19.1, "mean_absolute_difference_in_changes_between_members_as_percent_of_their_mean_size": 15.6}}}, {"quantity": "activation energy in the easiest direction less the perfect crystal's, in eV", "methods_and_checks": [{"for": ["H", "Li", "Be", "B", "C", "N", "O", "F", "Na", "Mg", "Al", "Si", "P", "S", "Cl", "Ar", "Ca", "Sc", "Ti", "V", "Ni", "Cu's own atoms", "Zn", "Ga", "Ge", "As", "Se", "Br", "Y", "Zr", "Nb", "Mo", "Ru", "Rh", "Pd", "Ag", "In", "Sb", "Te", "La", "Hf", "Ta", "W", "Re", "Ir", "Pt", "Au", "Pb", "Bi"], "about": "r²SCAN forms and saddles in the DFT code, from a learned potential's search, with the other methods as single points on those structures, scaled to their own lattices. They're at 0 K, with one defect in a small periodic cell. Each activation energy counts from the lowest state in its own cell, so a boundary that binds the mover can have a higher one than the crystal and still carry more. H, B, C, N and O were made to travel only as interstitials. This sort missed its lab check, of activation energies in metals. Differences between guests in one metal were off by 0.41 eV, or 148% of their measured size. Differences between metals' self-diffusion were off by 0.50 eV, or 54% of their measured size. Most guests' measurements are of the triple product, which includes segregation, and were compared with the route's top over the guest in the perfect crystal. The median of three of our higher-energy boundaries stood for a polycrystal. Each was taken in its easiest direction, though a real polycrystal needs the harder ones too."}, {"for": ["Cr", "Mn", "Fe", "Co"], "about": "r²SCAN forms and saddles in the DFT code, from a learned potential's search, with the other methods as single points on those structures, scaled to their own lattices. They're at 0 K, with one defect in a small periodic cell. Each activation energy counts from the lowest state in its own cell, so a boundary that binds the mover can have a higher one than the crystal and still carry more. H, B, C, N and O were made to travel only as interstitials. This sort missed its lab check, of activation energies in metals. Differences between guests in one metal were off by 0.41 eV, or 148% of their measured size. Differences between metals' self-diffusion were off by 0.50 eV, or 54% of their measured size. Most guests' measurements are of the triple product, which includes segregation, and were compared with the route's top over the guest in the perfect crystal. The median of three of our higher-energy boundaries stood for a polycrystal. Each was taken in its easiest direction, though a real polycrystal needs the harder ones too."}], "members": [{"member": "H", "r²SCAN": -0.07, "PBEsol": -0.06, "RPBE": -0.06}, {"member": "Li", "r²SCAN": -0.59, "PBEsol": -0.63, "RPBE": -0.53}, {"member": "Be", "r²SCAN": -0.39, "PBEsol": -0.4, "RPBE": -0.35}, {"member": "B", "r²SCAN": 0.74, "PBEsol": 0.77, "RPBE": 0.6}, {"member": "C", "r²SCAN": 0.18, "PBEsol": 0.23, "RPBE": 0.05}, {"member": "N", "r²SCAN": -0.09, "PBEsol": -0.07, "RPBE": -0.03}, {"member": "O", "r²SCAN": 0.14, "PBEsol": 0.19, "RPBE": 0.13}, {"member": "F", "r²SCAN": -0.26, "PBEsol": -0.31, "RPBE": -0.24}, {"member": "Na", "r²SCAN": -0.2, "PBEsol": -0.31, "RPBE": -0.12}, {"member": "Mg", "r²SCAN": -0.41, "PBEsol": -0.43, "RPBE": -0.37}, {"member": "Al", "r²SCAN": -0.55, "PBEsol": -0.57, "RPBE": -0.51}, {"member": "Si", "r²SCAN": -0.5, "PBEsol": -0.46, "RPBE": -0.41}, {"member": "P", "r²SCAN": -0.18, "PBEsol": -0.21, "RPBE": -0.13}, {"member": "S", "r²SCAN": -0.2, "PBEsol": -0.24, "RPBE": -0.19}, {"member": "Cl", "r²SCAN": -0.27, "PBEsol": -0.33, "RPBE": -0.26}, {"member": "Ar", "r²SCAN": 0.52, "PBEsol": 0.4, "RPBE": 0.51}, {"member": "Ca", "r²SCAN": 0.68, "PBEsol": 0.59, "RPBE": 0.63}, {"member": "Sc", "r²SCAN": -0.22, "PBEsol": -0.25, "RPBE": -0.21}, {"member": "Ti", "r²SCAN": -0.48, "PBEsol": -0.51, "RPBE": -0.43}, {"member": "V", "r²SCAN": -0.51, "PBEsol": -0.57, "RPBE": -0.46}, {"member": "Cr", "r²SCAN": -0.49, "PBEsol": -0.56, "RPBE": -0.46}, {"member": "Mn", "r²SCAN": -0.51, "PBEsol": -0.59, "RPBE": -0.48}, {"member": "Fe", "r²SCAN": -0.62, "PBEsol": -0.73, "RPBE": -0.61}, {"member": "Co", "r²SCAN": -0.62, "PBEsol": -0.72, "RPBE": -0.57}, {"member": "Ni", "r²SCAN": -0.76, "PBEsol": -0.77, "RPBE": -0.66}, {"member": "Cu's own atoms", "r²SCAN": -0.69, "PBEsol": -0.7, "RPBE": -0.61}, {"member": "Zn", "r²SCAN": -0.62, "PBEsol": -0.64, "RPBE": -0.55}, {"member": "Ga", "r²SCAN": -0.6, "PBEsol": -0.61, "RPBE": -0.53}, {"member": "Ge", "r²SCAN": -0.51, "PBEsol": -0.55, "RPBE": -0.45}, {"member": "As", "r²SCAN": -0.42, "PBEsol": -0.46, "RPBE": -0.38}, {"member": "Se", "r²SCAN": -0.39, "PBEsol": -0.45, "RPBE": -0.37}, {"member": "Br", "r²SCAN": -0.27, "PBEsol": -0.34, "RPBE": -0.23}, {"member": "Y", "note": "For Y in place of Cu, with one Cu vacancy, at the boundary: in this narrow cell it can travel through its periodic image, by a closed row of displaced atoms or by leaving a part of itself behind, which is no lone defect's route. Such forms, and the hops whose proposed paths do so, were set aside. ", "r²SCAN": 0.68, "PBEsol": 0.6, "RPBE": 0.55}, {"member": "Zr", "r²SCAN": -0.1, "PBEsol": -0.19, "RPBE": -0.17}, {"member": "Nb", "r²SCAN": -0.38, "PBEsol": -0.41, "RPBE": -0.38}, {"member": "Mo", "r²SCAN": -0.52, "PBEsol": -0.53, "RPBE": -0.5}, {"member": "Ru", "r²SCAN": -0.81, "PBEsol": -0.8, "RPBE": -0.71}, {"member": "Rh", "r²SCAN": -0.82, "PBEsol": -0.83, "RPBE": -0.73}, {"member": "Pd", "r²SCAN": -0.69, "PBEsol": -0.72, "RPBE": -0.62}, {"member": "Ag", "r²SCAN": -0.45, "PBEsol": -0.48, "RPBE": -0.42}, {"member": "In", "r²SCAN": -0.35, "PBEsol": -0.36, "RPBE": -0.32}, {"member": "Sb", "r²SCAN": -0.32, "PBEsol": -0.35, "RPBE": -0.31}, {"member": "Te", "r²SCAN": -0.28, "PBEsol": -0.31, "RPBE": -0.27}, {"member": "La", "r²SCAN": 0.89, "PBEsol": 0.96, "RPBE": 0.82}, {"member": "Hf", "r²SCAN": -0.21, "PBEsol": -0.23, "RPBE": -0.21}, {"member": "Ta", "r²SCAN": -0.45, "PBEsol": -0.45, "RPBE": -0.43}, {"member": "W", "r²SCAN": -0.59, "PBEsol": -0.6, "RPBE": -0.56}, {"member": "Re", "r²SCAN": -0.76, "PBEsol": -0.73, "RPBE": -0.7}, {"member": "Ir", "r²SCAN": -0.91, "PBEsol": -0.91, "RPBE": -0.83}, {"member": "Pt", "r²SCAN": -0.81, "PBEsol": -0.82, "RPBE": -0.74}, {"member": "Au", "r²SCAN": -0.46, "PBEsol": -0.5, "RPBE": -0.43}, {"member": "Pb", "r²SCAN": -0.24, "PBEsol": -0.25, "RPBE": -0.22}, {"member": "Bi", "note": "For Bi in place of Cu, with one Cu vacancy, at the boundary: in this narrow cell it can travel through its periodic image, by a closed row of displaced atoms or by leaving a part of itself behind, which is no lone defect's route. Such forms, and the hops whose proposed paths do so, were set aside. ", "r²SCAN": -0.2, "PBEsol": -0.21, "RPBE": -0.17}], "agreement": {"margin": 0.05, "PBEsol against r²SCAN": {"on_each_member's_sign": {"agree": 53, "disagree": 0}, "on_each_pair's_order": {"agree": 1198, "disagree": 0, "too_close_to_tell": 180}, "mean_difference": -0.0277, "mean_absolute_difference_as_percent_of_the_mean_size": 8.5, "mean_absolute_difference_in_changes_between_members_as_percent_of_their_mean_size": 11.1}, "RPBE against r²SCAN": {"on_each_member's_sign": {"agree": 51, "disagree": 0, "too_close_to_tell": 2}, "on_each_pair's_order": {"agree": 1200, "disagree": 0, "too_close_to_tell": 178}, "mean_difference": 0.0247, "mean_absolute_difference_as_percent_of_the_mean_size": 10.3, "mean_absolute_difference_in_changes_between_members_as_percent_of_their_mean_size": 13.0}}}, {"quantity": "activation energy of that mover's dilute flux in the easiest direction less the perfect crystal's, in eV (with the segregation energy counted)", "methods_and_checks": [{"for": ["H", "Li", "Be", "B", "C", "N", "O", "F", "Na", "Mg", "Al", "Si", "P", "S", "Cl", "Ar", "Ca", "Sc", "Ti", "V", "Ni", "Zn", "Ga", "Ge", "As", "Se", "Br", "Y", "Zr", "Nb", "Mo", "Ru", "Rh", "Pd", "Ag", "In", "Sb", "Te", "La", "Hf", "Ta", "W", "Re", "Ir", "Pt", "Au", "Pb", "Bi"], "about": "r²SCAN forms and saddles in the DFT code, from a learned potential's search, with the other methods as single points on those structures, scaled to their own lattices. They're at 0 K, with one defect in a small periodic cell. Each activation energy counts from the lowest state in its own cell, so a boundary that binds the mover can have a higher one than the crystal and still carry more. H, B, C, N and O were made to travel only as interstitials. This sort missed its lab check, of activation energies in metals. Differences between guests in one metal were off by 0.41 eV, or 148% of their measured size. Differences between metals' self-diffusion were off by 0.50 eV, or 54% of their measured size. Most guests' measurements are of the triple product, which includes segregation, and were compared with the route's top over the guest in the perfect crystal. The median of three of our higher-energy boundaries stood for a polycrystal. Each was taken in its easiest direction, though a real polycrystal needs the harder ones too."}, {"for": ["Cr", "Mn", "Fe", "Co"], "about": "r²SCAN forms and saddles in the DFT code, from a learned potential's search, with the other methods as single points on those structures, scaled to their own lattices. They're at 0 K, with one defect in a small periodic cell. Each activation energy counts from the lowest state in its own cell, so a boundary that binds the mover can have a higher one than the crystal and still carry more. H, B, C, N and O were made to travel only as interstitials. This sort missed its lab check, of activation energies in metals. Differences between guests in one metal were off by 0.41 eV, or 148% of their measured size. Differences between metals' self-diffusion were off by 0.50 eV, or 54% of their measured size. Most guests' measurements are of the triple product, which includes segregation, and were compared with the route's top over the guest in the perfect crystal. The median of three of our higher-energy boundaries stood for a polycrystal. Each was taken in its easiest direction, though a real polycrystal needs the harder ones too."}], "members": [{"member": "H", "r²SCAN": -0.18, "PBEsol": -0.17, "RPBE": -0.14}, {"member": "Li", "r²SCAN": -0.66, "PBEsol": -0.7, "RPBE": -0.59}, {"member": "Be", "r²SCAN": -0.41, "PBEsol": -0.42, "RPBE": -0.36}, {"member": "B", "r²SCAN": -0.45, "PBEsol": -0.46, "RPBE": -0.36}, {"member": "C", "r²SCAN": -0.58, "PBEsol": -0.56, "RPBE": -0.49}, {"member": "N", "r²SCAN": -0.69, "PBEsol": -0.69, "RPBE": -0.47}, {"member": "O", "r²SCAN": -0.54, "PBEsol": -0.54, "RPBE": -0.44}, {"member": "F", "r²SCAN": -0.74, "PBEsol": -0.73, "RPBE": -0.64}, {"member": "Na", "r²SCAN": -0.64, "PBEsol": -0.67, "RPBE": -0.57}, {"member": "Mg", "r²SCAN": -0.65, "PBEsol": -0.68, "RPBE": -0.58}, {"member": "Al", "r²SCAN": -0.64, "PBEsol": -0.69, "RPBE": -0.57}, {"member": "Si", "r²SCAN": -0.58, "PBEsol": -0.55, "RPBE": -0.47}, {"member": "P", "r²SCAN": -0.42, "PBEsol": -0.44, "RPBE": -0.33}, {"member": "S", "r²SCAN": -0.57, "PBEsol": -0.58, "RPBE": -0.49}, {"member": "Cl", "r²SCAN": -0.78, "PBEsol": -0.79, "RPBE": -0.68}, {"member": "Ar", "r²SCAN": -0.7, "PBEsol": -0.65, "RPBE": -0.62}, {"member": "Ca", "r²SCAN": -0.64, "PBEsol": -0.63, "RPBE": -0.55}, {"member": "Sc", "r²SCAN": -0.58, "PBEsol": -0.61, "RPBE": -0.51}, {"member": "Ti", "r²SCAN": -0.65, "PBEsol": -0.69, "RPBE": -0.56}, {"member": "V", "r²SCAN": -0.61, "PBEsol": -0.65, "RPBE": -0.53}, {"member": "Cr", "r²SCAN": -0.61, "PBEsol": -0.62, "RPBE": -0.53}, {"member": "Mn", "r²SCAN": -0.64, "PBEsol": -0.66, "RPBE": -0.55}, {"member": "Fe", "r²SCAN": -0.64, "PBEsol": -0.75, "RPBE": -0.63}, {"member": "Co", "r²SCAN": -0.62, "PBEsol": -0.7, "RPBE": -0.57}, {"member": "Ni", "r²SCAN": -0.74, "PBEsol": -0.75, "RPBE": -0.64}, {"member": "Zn", "r²SCAN": -0.7, "PBEsol": -0.72, "RPBE": -0.62}, {"member": "Ga", "r²SCAN": -0.71, "PBEsol": -0.73, "RPBE": -0.61}, {"member": "Ge", "r²SCAN": -0.66, "PBEsol": -0.7, "RPBE": -0.57}, {"member": "As", "r²SCAN": -0.66, "PBEsol": -0.7, "RPBE": -0.57}, {"member": "Se", "r²SCAN": -0.74, "PBEsol": -0.78, "RPBE": -0.64}, {"member": "Br", "r²SCAN": -0.79, "PBEsol": -0.79, "RPBE": -0.67}, {"member": "Y", "note": "For Y in place of Cu, with one Cu vacancy, at the boundary: in this narrow cell it can travel through its periodic image, by a closed row of displaced atoms or by leaving a part of itself behind, which is no lone defect's route. Such forms, and the hops whose proposed paths do so, were set aside. ", "r²SCAN": -0.73, "PBEsol": -0.71, "RPBE": -0.62}, {"member": "Zr", "r²SCAN": -0.6, "PBEsol": -0.63, "RPBE": -0.53}, {"member": "Nb", "r²SCAN": -0.69, "PBEsol": -0.72, "RPBE": -0.61}, {"member": "Mo", "r²SCAN": -0.72, "PBEsol": -0.73, "RPBE": -0.61}, {"member": "Ru", "r²SCAN": -0.81, "PBEsol": -0.8, "RPBE": -0.68}, {"member": "Rh", "r²SCAN": -0.85, "PBEsol": -0.85, "RPBE": -0.72}, {"member": "Pd", "r²SCAN": -0.82, "PBEsol": -0.84, "RPBE": -0.72}, {"member": "Ag", "r²SCAN": -0.7, "PBEsol": -0.73, "RPBE": -0.62}, {"member": "In", "r²SCAN": -0.73, "PBEsol": -0.75, "RPBE": -0.62}, {"member": "Sb", "r²SCAN": -0.76, "PBEsol": -0.78, "RPBE": -0.65}, {"member": "Te", "r²SCAN": -0.78, "PBEsol": -0.8, "RPBE": -0.66}, {"member": "La", "r²SCAN": -1.04, "PBEsol": -1.0, "RPBE": -0.89}, {"member": "Hf", "r²SCAN": -0.6, "PBEsol": -0.63, "RPBE": -0.53}, {"member": "Ta", "r²SCAN": -0.73, "PBEsol": -0.75, "RPBE": -0.64}, {"member": "W", "r²SCAN": -0.78, "PBEsol": -0.8, "RPBE": -0.68}, {"member": "Re", "r²SCAN": -0.86, "PBEsol": -0.83, "RPBE": -0.73}, {"member": "Ir", "r²SCAN": -0.96, "PBEsol": -0.95, "RPBE": -0.82}, {"member": "Pt", "r²SCAN": -0.95, "PBEsol": -0.95, "RPBE": -0.82}, {"member": "Au", "r²SCAN": -0.72, "PBEsol": -0.76, "RPBE": -0.63}, {"member": "Pb", "r²SCAN": -0.75, "PBEsol": -0.77, "RPBE": -0.64}, {"member": "Bi", "note": "For Bi in place of Cu, with one Cu vacancy, at the boundary: in this narrow cell it can travel through its periodic image, by a closed row of displaced atoms or by leaving a part of itself behind, which is no lone defect's route. Such forms, and the hops whose proposed paths do so, were set aside. ", "r²SCAN": -0.79, "PBEsol": -0.81, "RPBE": -0.67}], "agreement": {"margin": 0.05, "PBEsol against r²SCAN": {"on_each_member's_sign": {"agree": 52, "disagree": 0}, "on_each_pair's_order": {"agree": 875, "disagree": 1, "too_close_to_tell": 450}, "mean_difference": -0.0154, "mean_absolute_difference_as_percent_of_the_mean_size": 3.6, "mean_absolute_difference_in_changes_between_members_as_percent_of_their_mean_size": 19.9}, "RPBE against r²SCAN": {"on_each_member's_sign": {"agree": 52, "disagree": 0}, "on_each_pair's_order": {"agree": 860, "disagree": 5, "too_close_to_tell": 461}, "mean_difference": 0.0952, "mean_absolute_difference_as_percent_of_the_mean_size": 13.9, "mean_absolute_difference_in_changes_between_members_as_percent_of_their_mean_size": 21.7}}}]}